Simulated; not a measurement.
{"film": "amorphous In–Ga–Zn oxide (In:Ga:Zn = 4:1:1)", "defect": "one H in an oxygen vacancy", "series": "Single H atoms in oxygen vacancies in amorphous In–Ga–Zn oxide (In:Ga:Zn = 4:1:1), from site to site", "method": "Plane-wave PAW DFT in our DFT code, at the one k-point (¼, ¼, ¼) and at the film's own fixed lattice. r²SCAN found the structures, with the middle of a smooth cutoff at 330 eV in the searches and then at 540 eV. HSE06, DD-PBE0 and HISS are single points at those structures, at 510 eV. DD-PBE0 has 1/ε∞ = 0.257 of exact exchange, by the film's calculated ε∞, and HISS is a double range-separated hybrid. An even number of electrons was relaxed without spin, and then tested for a lower magnetic state in r²SCAN, but in the hybrids only at saddles with a narrow gap. \"HSE06, relaxed\" is no single point, but has each structure converged again in HSE06. At each charge DFT relaxed starting structures about the site, and for a full shell that stayed there a learned potential proposed more. The lowest form at the site was taken, which needn't be the lowest in the cell. Where hops were searched, it then settled, step by step, into any lower minimum that it reaches with its electrons kept, either over less than 0.2 eV or, if that minimum is no hop away, by a way no higher than its lowest hop. Values are for the settled form unless they say otherwise. Only forms with the H on metal were searched, and a hydroxyl beside trapped electrons may lie lower. Further electrons count as the defect's if a metal within 4.2 Å of the H has a good share of them, so their trap may be a new bond beside it. Some starts at −1 moved metals or an O by 1 to 3 Å to make room for one, and how fast such a form arises is unknown. The learned potential followed up only the first round of those starts, and only where that gave a new or lower form. A hop moves an O or H by over 1.5 Å to another site, or changes what an H is bonded to. It keeps any trapped electrons at every minimum and saddle on its way, and in r²SCAN has a barrier back of at least 0.15 eV. Its barrier is r²SCAN's highest saddle over the start, with no zero-point energy or correction for images. Where it has several, those within 0.1 eV of that one were tested too, and some lower ones, as where its prefactor is large. Its rate adds the waiting time over any of them that lengthens the wait by a quarter or more in some method. An untested one may still be the slowest. A rate is along that one way, and counts no time in any minimum but the start. A hop's end may fall further. A single hop may be undone, so these aren't the activation energies of diffusion. Climbing-image nudged elastic bands (NEBs) ran towards the likeliest neighbouring minima. A saddle was sought at each hump, and any that converged was relaxed down both sides, until saddles, or NEBs with no hump, joined the two ends, or a few rounds had run. The lowest hops found are given, with each sort of end in turn. Rates are from harmonic transition-state theory with quantum modes and no thermal expansion, times Skodje and Truhlar's tunnelling factor for a parabolic barrier. A prefactor is one saddle's rate divided by exp(−barrier/kT), so it includes the zero-point energy, which the barrier leaves out. Every method's rate has r²SCAN's prefactor, in which any other mode within 15 cm⁻¹ of zero counts as 15. The modes are the whole cell's, at the lower cutoff. Structures and charges are r²SCAN's. In, Ga and Zn count as bonded to O within 2.65, 2.35 and 2.5 Å, and to H within 2.45, 2.2 and 2.25. A bond to O is broken or made if it passes that by 0.15 Å on both sides. Coordinates are in Å from the O, the vacant site, the H or the middle of two H.", "film's_making": "The film is modelled by 7 cubic, periodic and stoichiometric cells of 174 atoms, with no surface and no hydrogen of their own. A learned potential cooled each from a melt, at 10 K/ps from 1,900 to 700 K, at no pressure. 1 more of this film's cells was dropped for beginning to crystallise. r²SCAN relaxed the cells to zero pressure, though a cube keeps a shear stress of about 1 GPa, and aged them: it put a vacancy (neutral, and +2) or a proton at each O, or a hydride beside each metal atom, relaxed, undid that and relaxed again, and kept any form that was over 0.04 eV lower with no O–O or metal–metal bond. A wider search can still find lower ones. A sputtered or ALD film isn't made so, and its structure may differ.", "known_errors": "At 34 sites r²SCAN's search was repeated with twice the effort and another seed. Of their 50 lowest barriers, 37 stayed within 0.05 eV. The rest moved by a median of 24%, and three several-fold, mostly as the defect began in another form. At the full cutoff and with opposite finite differences, 12 hops' r²SCAN prefactors moved by 0.08 of a decade (root mean square; 20%), but the harmonic approximation itself wasn't tested. Converged again in cells eight times as large, in r²SCAN at the lower cutoff, 61 barriers moved by 0.10 eV (root mean square; 12% of their mean), and most where the defect rearranges the film widely. Nine more had saddles whose filled level lay over r²SCAN's conduction edge or within 0.3 eV of it, and at least four of those ionised. Even with their electrons kept at the defect, the nine fell by 25% on average (17% in HSE06 at those structures), and two by over 75%. At the same structures, 31 r²SCAN barriers differed in VASP by 0.05 eV (root mean square; 6%). Against the RPA at the same structures, 36 barriers of defects with H were on average 12% lower in r²SCAN, and 7 to 8% in HSE06 and DD-PBE0, while HISS's scattered by 12%. For 24 of bare vacancies, the root mean square difference was 5% in HSE06 and DD-PBE0, 10% in r²SCAN and 14% in HISS.", "lab_check": "We found no measured barrier or rate that is known to be this defect's, so these values are unchecked. Models of films' anneals and transistors' drift that were built on like calculations have missed their tests against measurements.", "cell": {"atoms": "In48 Ga12 Zn12 O102", "side_Å": 13.17, "film's_density_g/cm³": 6.37}, "site": "cell 6, site 86 (In3Zn), an O that was chosen at random, apart from its cell's others", "charges": [{"charge": "+1", "start": {"vacant_O_site_in_the_perfect_film": {"its_metals_(and_how_many_O_each_has)": "Zn at 2.02 Å (4 O), In at 2.16 Å (5 O), In at 2.16 Å (6 O), In at 2.39 Å (7 O)", "Bader_charge_e": -1.29, "electron's_potential_energy_over_the_mean_at_O_eV": 0.19}, "hydrogen_is": "H on metal", "hydrogen": [{"nearest_O_Å": 2.734, "its_metals": "In at 1.92 Å (4 O), In at 2.03 Å (5 O)", "Bader_charge_e": -0.47}]}, "search": "36 relaxations at neighbouring places, 16 NEBs and 25 saddles", "hops": [{"hop": "from H on metal to a hydroxyl", "saddles_on_the_way": 1, "H_moves_Å": [3.15], "film's_change": {"furthest_move": "O by 0.64 Å", "move_over_0.5_Å": "2 O", "bonds_broken": "3 In–O"}, "saddle": {"its_unstable_mode_moves_most": "H", "hydrogen": [{"nearest_O_Å": 1.438, "next_O_Å": 2.88, "between_those_O_Å": 3.33, "nearest_O's_metals": "Ga at 1.90 Å (4 O), In at 2.23 Å (5 O), In at 2.26 Å (6 O)", "its_metals": "In at 2.06 Å (4 O)", "Bader_charge_e": 0.0}], "atoms_within_3.5_Å_of_the_moving_H_xyz": "H 0.00 0.00 0.00; O -1.16 -0.72 0.45; In 1.10 1.66 0.53; In -2.25 1.22 0.03; O -0.92 2.56 0.97; Ga -2.28 -1.63 -0.79; Zn 0.58 -2.15 -1.92; O 2.25 0.42 1.87; O -1.61 1.53 -2.08; In 0.50 1.69 -2.54; O -1.28 -1.72 -2.33; In -1.87 -1.00 2.54; O -0.03 -0.48 3.28", "imaginary_wavenumber_cm⁻¹": 1323}, "end": {"hydrogen_is": "a hydroxyl", "hydrogen": [{"nearest_O_Å": 0.99, "next_O_Å": 1.86, "between_those_O_Å": 2.78, "nearest_O's_metals": "Ga at 1.89 Å (4 O), In at 2.23 Å (5 O)", "Bader_charge_e": 0.62}], "trapped_electrons": {"of_the_highest_filled_level": "In with 4 O has 18% (and gains 0.62 e), In with 4 O has 15% (and gains 0.47 e)", "closest_of_those_metals": "In–In at 2.89 Å, against 3.18 in the perfect film"}}, "end_over_the_start_eV": {"r²SCAN": -0.04, "HSE06": -0.13, "DD-PBE0": -0.12, "HISS": -0.05, "HSE06, relaxed": -0.16}, "barrier_eV": {"r²SCAN": 1.19, "HSE06": 1.26, "DD-PBE0": 1.29, "HISS": 1.53, "HSE06, relaxed": 1.27}, "barrier's_range_across_methods": {"eV": 0.34, "percent_of_their_mean": 26}, "zero-point_change_eV": -0.09, "rates": {"100 °C": {"prefactor_THz": 810.0, "log10_of_the_rate_per_second": {"r²SCAN": -1.1, "HSE06": -2.2, "DD-PBE0": -2.5, "HISS": -5.7, "HSE06, relaxed": -2.3}, "range_in_decades": 4.6, "H's_rate_over_D's": 4.2}, "250 °C": {"prefactor_THz": 230.0, "log10_of_the_rate_per_second": {"r²SCAN": 2.9, "HSE06": 2.2, "DD-PBE0": 1.9, "HISS": -0.4, "HSE06, relaxed": 2.1}, "range_in_decades": 3.3, "H's_rate_over_D's": 2.2}, "400 °C": {"prefactor_THz": 150.0, "log10_of_the_rate_per_second": {"r²SCAN": 5.3, "HSE06": 4.7, "DD-PBE0": 4.5, "HISS": 2.7, "HSE06, relaxed": 4.6}, "range_in_decades": 2.6, "H's_rate_over_D's": 1.8}}}, {"hop": "from H on metal to a hydroxyl", "saddles_on_the_way": 1, "H_moves_Å": [2.82], "film's_change": {"furthest_move": "O by 0.63 Å", "move_over_0.5_Å": "1 O", "bonds_broken": "1 In–O"}, "saddle": {"its_unstable_mode_moves_most": "H", "hydrogen": [{"nearest_O_Å": 1.494, "its_metals": "In at 1.88 Å (4 O), In at 2.32 Å (6 O)", "Bader_charge_e": -0.07}], "atoms_within_3.5_Å_of_the_moving_H_xyz": "H 0.00 0.00 0.00; O 1.45 -0.26 0.22; In -1.20 0.95 1.08; In 1.09 -1.34 -1.54; O -0.14 -0.43 2.45; Ga 1.01 -1.64 1.64; O -0.88 2.43 -0.59; O 0.32 0.51 -2.58; In -1.76 0.86 -1.99; O 1.11 -2.86 0.18; In 0.83 2.46 -1.86; In 3.27 0.95 0.59; O 2.39 2.45 -0.59", "imaginary_wavenumber_cm⁻¹": 1257}, "end": {"hydrogen_is": "a hydroxyl", "hydrogen": [{"nearest_O_Å": 0.966, "next_O_Å": 2.16, "between_those_O_Å": 2.66, "nearest_O's_metals": "In at 2.16 Å (6 O), In at 2.20 Å (6 O), Ga at 2.20 Å (5 O)", "Bader_charge_e": 0.55}], "trapped_electrons": {"of_the_highest_filled_level": "In with 4 O has 17% (and gains 0.59 e), In with 4 O has 15% (and gains 0.51 e)", "closest_of_those_metals": "In–In at 2.86 Å, against 3.18 in the perfect film"}}, "end_over_the_start_eV": {"r²SCAN": -0.04, "HSE06": -0.08, "DD-PBE0": -0.07, "HISS": 0.07, "HSE06, relaxed": -0.12}, "barrier_eV": {"r²SCAN": 1.47, "HSE06": 1.56, "DD-PBE0": 1.59, "HISS": 1.83, "HSE06, relaxed": 1.56}, "barrier's_range_across_methods": {"eV": 0.35, "percent_of_their_mean": 22}, "zero-point_change_eV": -0.05, "rates": {"100 °C": {"prefactor_THz": 250.0, "log10_of_the_rate_per_second": {"r²SCAN": -5.5, "HSE06": -6.7, "DD-PBE0": -7.1, "HISS": -10.3, "HSE06, relaxed": -6.7}, "range_in_decades": 4.8, "H's_rate_over_D's": 3.1}, "250 °C": {"prefactor_THz": 100.0, "log10_of_the_rate_per_second": {"r²SCAN": -0.2, "HSE06": -1.0, "DD-PBE0": -1.3, "HISS": -3.6, "HSE06, relaxed": -1.0}, "range_in_decades": 3.4, "H's_rate_over_D's": 1.9}, "400 °C": {"prefactor_THz": 75.0, "log10_of_the_rate_per_second": {"r²SCAN": 2.8, "HSE06": 2.2, "DD-PBE0": 2.0, "HISS": 0.2, "HSE06, relaxed": 2.2}, "range_in_decades": 2.6, "H's_rate_over_D's": 1.6}}}, {"hop": "H moves among the metals", "saddles_on_the_way": 1, "H_moves_Å": [4.13], "film's_change": {"furthest_move": "O by 0.49 Å", "bonds_broken": "2 In–O"}, "saddle": {"its_unstable_mode_moves_most": "H", "hydrogen": [{"nearest_O_Å": 2.333, "its_metals": "In at 1.94 Å (4 O)", "Bader_charge_e": -0.42}], "atoms_within_3.5_Å_of_the_moving_H_xyz": "H 0.00 0.00 0.00; In 1.10 0.56 -1.50; O 0.09 -2.01 1.18; O -0.83 1.51 -1.59; In -0.26 -0.41 2.42; In -0.28 2.49 0.58; O 2.42 -0.78 -0.57; O 1.75 1.96 -0.08; In -1.67 -2.20 0.16; O -1.31 1.39 2.04; O -1.08 -1.95 -1.87; O -2.97 -0.43 -0.21; O 1.68 0.48 2.50; In -2.09 -0.01 -2.31; In 3.18 0.61 0.84", "imaginary_wavenumber_cm⁻¹": 160}, "end": {"hydrogen_is": "H on metal", "hydrogen": [{"nearest_O_Å": 2.441, "its_metals": "In at 1.81 Å (4 O), In at 2.07 Å (5 O)", "Bader_charge_e": -0.41}]}, "end_over_the_start_eV": {"r²SCAN": 1.98, "HSE06": 1.92, "DD-PBE0": 1.92, "HISS": 1.91, "HSE06, relaxed": 1.93}, "barrier_eV": {"r²SCAN": 2.42, "HSE06": 2.44, "DD-PBE0": 2.45, "HISS": 2.53, "HSE06, relaxed": 2.42}, "barrier's_range_across_methods": {"eV": 0.12, "percent_of_their_mean": 5}, "zero-point_change_eV": -0.03, "rates": {"100 °C": {"prefactor_THz": 130.0, "log10_of_the_rate_per_second": {"r²SCAN": -18.6, "HSE06": -18.8, "DD-PBE0": -18.9, "HISS": -20.1, "HSE06, relaxed": -18.5}, "range_in_decades": 1.6, "H's_rate_over_D's": 1.2}, "250 °C": {"prefactor_THz": 120.0, "log10_of_the_rate_per_second": {"r²SCAN": -9.3, "HSE06": -9.4, "DD-PBE0": -9.5, "HISS": -10.3, "HSE06, relaxed": -9.2}, "range_in_decades": 1.1, "H's_rate_over_D's": 1.2}, "400 °C": {"prefactor_THz": 120.0, "log10_of_the_rate_per_second": {"r²SCAN": -4.1, "HSE06": -4.2, "DD-PBE0": -4.2, "HISS": -4.9, "HSE06, relaxed": -4.0}, "range_in_decades": 0.9, "H's_rate_over_D's": 1.2}}}]}], "note_on_the_runs": "A run of rough relaxations has up to four, with the time of all and the steps of the longest.", "run_times": ["rough r²SCAN relaxations of a search, in our DFT code, 9 runs (174 atoms): 347 to 534 s each on 8 vCPUs (AMD EPYC).", "rough r²SCAN bands, with their saddles and descents, in our DFT code, 16 runs (174 atoms): 463 to 2,236 s each on 8 vCPUs (AMD EPYC).", "r²SCAN saddle search and single point, in our DFT code, 3 runs (174 atoms): 359 to 413 s each on 8 vCPUs (AMD EPYC).", "single points in HSE06, DD-PBE0, HISS, with the search for lower states, in our DFT code, 6 runs (174 atoms): 43 to 125 s each on one H200.", "HSE06 saddle search and single point, in our DFT code, 3 runs (174 atoms): 36 to 73 s each on one H200.", "r²SCAN relaxation and single point, in our DFT code, 3 runs (174 atoms): 270 to 367 s each on 8 vCPUs (AMD EPYC).", "HSE06 relaxation and single point, in our DFT code, 3 runs (174 atoms): 26 to 31 s each on one H200.", "the whole cell's rough r²SCAN force constants, by finite differences, in our DFT code, 4 runs (174 atoms): 205 to 218 s each on one H200."]}